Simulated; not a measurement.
{"property": "migration barrier, by several methods", "host": "AlAs", "host_structure": "zinc-blende", "defect": "interstitial C", "charge": -2, "unpaired_electrons": 0, "definition": "The highest point of the lowest path that was found on which the guest can travel without end in at least one direction, counted from the defect's lowest form (a form is a relaxed local minimum), at a fixed charge and spin. As for diffusion in equilibrium, the path needn't pass through that form, though a guest that starts there has to get out of it first. The guest may take a host atom's site while that atom stays beside it (within 3.3 Å for the lowest form, unless the path has a lower one, and about 4.7 Å on the way, or 0.3 Å more in the larger cell). It leaves out the energy to form the defect, and any trapping at others. That path is r²SCAN's, for travel in all three dimensions. A rough first look in r²SCAN tried the charges +4, +2, 0 and −2, and set aside +4, for which it had no lowest form that held its carriers. This one was taken as the lowest of the rest over part of the gap. It needn't be the stable one at a given Fermi level.", "in_every_method": "The structures are r²SCAN's, in fixed supercells on the host's r²SCAN lattice, and the other methods' values are at those. A method shares the doubts of those that it builds on. There is no zero-point, thermal or spin–orbit term, and the two functionals have no added dispersion term. The values are for supercells with no spin polarisation, and a state with opposite moments on two parts of the defect can be lower. A charged cell has a uniform background, and no correction, which would nearly cancel in a barrier.", "check_against_measurements": "The measured barriers were of guests and vacancies, mostly in silicon, all under 2.1 eV, and none of a halogen. RPA+ and CCSD(T) came no nearer than r²SCAN. The search can miss a lower form or path, which no later method would mend, and a measured barrier can include trapping or be along a harder direction.", "methods": [{"method": "r²SCAN", "program": "dft", "how": "Plane-wave PAW DFT, on the host's r²SCAN lattice, with the supercell fixed and all atoms free. Forms were relaxed from many starts and joined by climbing-image elastic bands, in r²SCAN at 420 eV, in 64 sites with 2×2×2 k-points. The search then went on from its low forms and hops in 216 sites with one mean-value k-point. In all it took 75 relaxations and 54 bands in r²SCAN. r²SCAN's barrier is from single points on the deciding structures, at 520 eV with 2×2×2 k-points. Those runs were made earlier, and aren't among the times below.", "known_error": "It missed 20 measured barriers in covalent semiconductors by 0.11 eV on average (at worst 0.75 too low).", "barrier_eV": 0.94}, {"method": "HSE06", "program": "dft", "how": "r²SCAN's value, plus the change from r²SCAN to HSE06 in self-consistent single points, in 64 sites at 520 eV with 2×2×2 k-points.", "known_error": "It missed 20 measured barriers in covalent semiconductors by 0.14 eV on average (at worst 0.76 too low).", "barrier_eV": 1.01}, {"method": "RPA+ on r²SCAN's orbitals", "program": "dft", "how": "r²SCAN's value, plus the change from r²SCAN to exact exchange with random-phase correlation and a local short-range correction, evaluated once on r²SCAN's orbitals. That is for the whole cell of 64 sites at 500 eV, without the cores' correlation, at the one k-point (½, ½, 0).", "known_error": "It missed 19 measured barriers in covalent semiconductors by 0.11 eV on average (at worst 0.78 too low). Another k-point moved its change by up to 0.24 eV in a test with a small gap, and by 0.03 or less in four others.", "barrier_eV": 0.98, "each_run_with_its_scf": ["15.3 minutes on 32 vCPUs, with 19 GiB", "14.0 minutes on 32 vCPUs, with 19 GiB"]}, {"method": "RPA+ on HSE06's orbitals", "program": "dft", "how": "HSE06's value, plus the change from HSE06 to exact exchange with random-phase correlation and a local short-range correction, evaluated once on HSE06's orbitals. That is for the whole cell of 64 sites at 500 eV, without the cores' correlation, at the one k-point (½, ½, 0).", "known_error": "It missed 20 measured barriers in covalent semiconductors by 0.11 eV on average (at worst 0.77 too low). Other k-points moved its change by up to 0.05 eV in five hops in Si and Ge.", "barrier_eV": 0.99, "each_run_with_its_scf": ["19.2 minutes on 32 vCPUs, with 25 GiB", "19.8 minutes on 32 vCPUs, with 25 GiB"]}, {"method": "CCSD(T) embedded in RPA+", "program": "dft", "how": "The value in RPA+ on HSE06's orbitals, plus the change when coupled cluster with singles, doubles and perturbative triples replaces it for 60 electrons on and around 1 C, 3 As and 5 Al, in the same cell and at the same k-point. It keeps about 8 to 11 virtual natural orbitals for each occupied one, with an MP2 correction for more. The rest of the crystal stays in RPA+.", "known_error": "It missed 20 measured barriers in covalent semiconductors by 0.11 eV on average (at worst 0.73 too low). A larger region or more virtual orbitals moved it by up to 0.03 eV in five simple closed-shell hops.", "barrier_eV": 1.0, "each_run_with_its_scf_and_rpa": ["53.2 minutes on 32 vCPUs, with 42 GiB", "51.4 minutes on 32 vCPUs, with 42 GiB"]}], "warnings_in_those_runs": {"correlation_precision": "With these settings, the correlated method runs partly below double precision."}, "structures": {"about": "r²SCAN's places in the smaller cell, in Å, of the atoms near the change, at the minimum and then at the saddle, where like atoms are paired by nearness. The saddle needn't lie beside the minimum, so the arrows needn't show a single hop, and an atom's periodic image may be nearer to the guest than the place that is shown. A star marks CCSD(T)'s region.", "unit_cell_ang": [[5.678, 0.0, 0.0], [0.0, 5.678, 0.0], [0.0, 0.0, 5.678]], "supercell_ang": [[0.0, -11.356, 0.0], [-11.356, 0.0, 0.0], [0.0, 0.0, -11.356]], "atoms": ["C* 0.00 0.00 0.00 → -0.27 1.08 0.26", "As* -0.22 -1.43 1.43 → -0.19 -0.85 0.67", "Al* -1.51 0.83 -0.83 → -1.74 1.14 -0.87", "Al* 0.88 0.80 1.59 → 0.90 1.08 1.76", "Al* 0.88 -1.59 -0.80 → 1.05 -2.07 -0.93", "Al* -2.20 -2.23 2.23 → -1.85 -1.99 1.94", "Al* 1.04 3.77 -0.92 → 0.90 3.38 -0.81", "As* -0.50 -3.53 3.53 → -0.40 -3.40 3.33", "As* -0.37 2.36 -2.36 → -0.48 2.40 -2.55", "As 2.46 2.36 0.50 → 2.62 2.35 0.58"]}, "run_times": ["r²SCAN single point, in the DFT code, 2 runs (65 atoms): 20 to 27 s each on 16 vCPUs (AMD EPYC).", "HSE06 single point, in the DFT code, 2 runs (65 atoms): 132 to 138 s each on 16 vCPUs (AMD EPYC).", "RPA+ single point on r²SCAN's orbitals, in the DFT code, 2 runs (65 atoms): 843 to 918 s each on 32 vCPUs (AMD EPYC).", "RPA+ single point on HSE06's orbitals, in the DFT code, 2 runs (65 atoms): 1,153 to 1,191 s each on 32 vCPUs (AMD EPYC).", "CCSD(T) within RPA+ single point on HSE06's orbitals, in the DFT code, 2 runs (65 atoms): 3,085 to 3,192 s each on 32 vCPUs (AMD EPYC)."]}